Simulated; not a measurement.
{"material": "R-3m B₆P(10-11) on Fm-3m MgO(100)", "family": "junctions of semiconductors and insulators", "design": {"substrate": "MgO", "film": "B6P", "fit": 1}, "method": "One abrupt interface between two stoichiometric slabs in vacuum, at 0 K, with the film strained to the substrate. Each crystal was relaxed beforehand in r²SCAN+rVV10 in VASP. The learned potential PET-MAD ranked its faces and endings, and with D3 chose the arrangement, and but for a ferromagnet set the film's thinning and inner displacements and each slab's far face, which DFT holds as they are. r²SCAN+rVV10 in our DFT code (PAW, 480 eV, dipole correction) relaxed up to 6 Å on each side of the interface, and the same atoms of each slab alone, for up to three pairs of endings. The values are those of the pair with the highest work of separation less what its two cuts cost in the potential. Band edges are those of the unstrained bulk crystals in HSE06, plus any spin–orbit shift from r²SCAN in VASP, lined up by the atoms' potentials in each slab's middle, and followed to the interface along any field there.", "check_against_measurements": {"summary": "The valence offsets were compared with published measurements on 103 pairs, whatever face was measured, and the conduction offsets on 40, many of them derived from measured gaps. They were 0.91 and 0.93 eV off (root mean square). Half of the valence offsets were within 0.38 eV, but 19 missed by over 1 eV, and the worst by 3.9 eV. Sorted afterwards, those with a face that is said to be made neutral by a partly filled plane, or with a warning of a field, did no better than predicting no change, and those with a gap of over 6 eV were about 1.2 eV off. The work and the dipole are unchecked. About a fifth of the library was added after this comparison: most of its magnets, ordered alloys and semimetals, every crystal of over 24 atoms, and those with Pr, Nd or a noble gas.", "properties": {"valence offset": {"bar": "missed, with a mean error in a change of 0.92 eV, against a bar of 0.35 and 1.76 for predicting no change", "least_change_taken_as_resolved": "0.95 eV"}, "conduction offset": {"bar": "missed, with a mean error in a change of 0.70 eV, against a bar of 0.35 and 1.42 for predicting no change", "least_change_taken_as_resolved": "0.95 eV"}}}, "known_limit": "Our DFT code often warns that a k-mesh, which is shifted off Γ, lacks the crystal's symmetry. For 107 bulk crystals with that warning, the HSE06 gaps were within 0.1 eV of VASP's. Its effect on the slabs is untested.", "warnings": ["Nothing tests whether the two crystals would react, or whether this interface could be grown. Other faces, endings or oxygen contents can give very different values."], "caution": "Some of these results are doubtful; see the notes after them.", "substrate": {"formula": "MgO", "space_group": "Fm-3m", "lattice_lengths_A": [4.185, 4.185, 4.185], "face": "(100)", "cells_in_the_ending": 1, "outer_planes_before_relaxing": "MgO, MgO at 2.1 Å", "hse06_gap_eV": 6.69, "spin_orbit_coupling_included": false, "bare_ionisation_energy_eV": 6.3, "bare_electron_affinity_eV": -0.39}, "film": {"formula": "B6P", "space_group": "R-3m", "lattice_lengths_A": [5.972, 5.972, 11.814], "face": "(10-11)", "cells_in_the_ending": 1, "outer_planes_before_relaxing": "P, B₂ at 0.5 Å, B₂ at 1.0 Å, B₄ at 1.9 Å", "hse06_gap_eV": 3.2, "spin_orbit_coupling_included": false, "bare_ionisation_energy_eV": 7.25, "bare_electron_affinity_eV": 4.05}, "fit": "2 cells of B₆P(10-11) on 6 of MgO(100), with [1-210] along [011], in 52.5 Å² and 220 atoms; the film is strained by +3.2% and −0.9% in the plane and −0.3% along its normal", "values": {"valence_offset_eV": -0.68, "conduction_offset_eV": -4.17, "work_of_separation_J_per_m2": 0.49, "shortest_distance_across_A": 2.66, "interface_dipole_eV": 0.27, "alignment": "staggered (type II), with the lower conduction edge in B₆P and the higher valence edge in MgO"}, "standard_errors": {}, "definitions": {"valence_offset_eV": "The film's valence edge less the substrate's.", "conduction_offset_eV": "The film's conduction edge less the substrate's.", "work_of_separation_J_per_m2": "The energy to part the interface into two relaxed slabs, with the film still strained.", "shortest_distance_across_A": "The shortest distance between an atom of the substrate and one of the film.", "interface_dipole_eV": "How far joining raises the film's levels against the substrate's, from where a common vacuum level puts them."}, "search": ["the learned potential PET-MAD, with D3's dispersion, relaxed 32 placings, and has a work of separation of 0.75 J/m² for this one", "MgO ends, before relaxing and in one cell of its face, in MgO, MgO at 2.1 Å", "B₆P ends, before relaxing and in one cell of its face, in P, B₂ at 0.5 Å, B₂ at 1.0 Å, B₄ at 1.9 Å"], "other_endings": [], "bonding": "shortest distance across 2.66 Å (P–Mg, the film's atom first); contacts within 1.17 times their covalent radii and 0.7 Å of both atoms' shortest: P–Mg 3.8 per nm² at 2.66–2.67 Å", "structure": {"cell_A": [[5.918, 0.0, 0.0], [0.0, 8.877, 0.0], [0.0, 0.0, 51.2]], "symbols": "Mg O Mg O Mg O Mg O Mg O Mg O Mg O Mg O Mg O Mg O Mg O Mg O Mg O Mg O Mg O Mg O Mg O Mg O Mg O Mg O Mg O Mg O Mg O Mg O Mg O Mg O Mg O Mg O Mg O Mg O Mg O Mg O Mg O Mg O Mg O Mg O Mg O Mg O Mg O Mg O Mg O Mg O Mg O Mg O Mg O Mg O Mg O Mg O Mg O Mg O Mg O Mg O Mg O Mg O P B B B B B B B B B B B B P P B B B B B B B B B B B B P P B B B B B B B B B B B B P P B B B B B B B B B B B B P P B B B B B B B B B B B B P P B B B B B B B B B B B B P P B B B B B B B B B B B B P P B B B B B B B B B B B B P", "substrate_atoms": 108, "positions_from_the_learned_potential_A": [[5.92, 8.88, 6.77], [1.48, 1.48, 6.75], [1.48, 1.48, 8.86], [5.92, 8.88, 8.88], [2.96, 2.96, 10.95], [1.48, 1.48, 10.97], [1.48, 1.48, 13.05], [0.0, 2.96, 13.05], [0.0, 0.0, 15.14], [1.48, 1.48, 15.14], [1.48, 1.48, 17.24], [2.96, 0.0, 17.24], [0.0, 0.0, 19.35], [1.48, 1.48, 19.3], [1.49, 1.47, 21.46], [0.0, 0.01, 21.39], [0.0, 8.86, 23.53], [1.47, 1.49, 23.52], [5.92, 2.96, 6.77], [1.48, 4.44, 6.75], [1.48, 4.44, 8.86], [5.92, 2.96, 8.88], [2.96, 5.92, 10.95], [1.48, 4.44, 10.97], [1.48, 4.44, 13.05], [0.0, 5.92, 13.05], [0.0, 2.96, 15.14], [1.48, 4.44, 15.14], [1.48, 4.44, 17.24], [2.96, 2.96, 17.24], [0.0, 2.96, 19.36], [1.48, 4.44, 19.3], [1.48, 4.44, 21.46], [0.0, 2.96, 21.4], [0.0, 2.96, 23.54], [1.5, 4.42, 23.52], [5.92, 5.92, 6.77], [1.48, 7.4, 6.75], [1.48, 7.4, 8.86], [5.92, 5.92, 8.88], [2.96, 8.88, 10.95], [1.48, 7.4, 10.97], [1.48, 7.4, 13.05], [0.0, 8.88, 13.05], [0.0, 5.92, 15.14], [1.48, 7.4, 15.14], [1.48, 7.4, 17.24], [2.96, 5.92, 17.24], [0.0, 5.92, 19.36], [1.48, 7.4, 19.3], [1.48, 7.4, 21.46], [0.0, 5.91, 21.4], [0.0, 5.92, 23.64], [1.48, 7.39, 23.47], [2.96, 8.88, 6.77], [4.44, 1.48, 6.75], [4.44, 1.48, 8.86], [2.96, 8.88, 8.88], [5.92, 2.96, 10.95], [4.44, 1.48, 10.97], [4.44, 1.48, 13.05], [2.96, 2.96, 13.05], [2.96, 0.0, 15.14], [4.44, 1.48, 15.14], [4.44, 1.48, 17.24], [5.92, 8.88, 17.24], [2.96, 0.0, 19.36], [4.44, 1.48, 19.3], [4.43, 1.47, 21.46], [2.96, 0.01, 21.4], [2.96, 8.87, 23.65], [4.45, 1.49, 23.52], [2.96, 2.96, 6.77], [4.44, 4.44, 6.75], [4.44, 4.44, 8.86], [2.96, 2.96, 8.88], [5.92, 5.92, 10.95], [4.44, 4.44, 10.97], [4.44, 4.44, 13.05], [2.96, 5.92, 13.05], [2.96, 2.96, 15.14], [4.44, 4.44, 15.14], [4.44, 4.44, 17.24], [5.92, 2.96, 17.24], [2.96, 2.96, 19.36], [4.44, 4.44, 19.3], [4.44, 4.44, 21.46], [2.96, 2.96, 21.4], [2.96, 2.95, 23.54], [4.43, 4.42, 23.52], [2.96, 5.92, 6.77], [4.44, 7.4, 6.75], [4.44, 7.4, 8.86], [2.96, 5.92, 8.88], [5.92, 8.88, 10.95], [4.44, 7.4, 10.97], [4.44, 7.4, 13.05], [2.96, 8.88, 13.05], [2.96, 5.92, 15.14], [4.44, 7.4, 15.14], [4.44, 7.4, 17.24], [5.92, 5.92, 17.24], [2.96, 5.92, 19.35], [4.44, 7.4, 19.3], [4.44, 7.4, 21.46], [2.96, 5.91, 21.39], [2.96, 5.93, 23.53], [4.44, 7.39, 23.47], [2.96, 7.49, 44.45], [2.96, 3.97, 43.63], [2.96, 2.33, 43.59], [4.44, 3.14, 43.23], [1.48, 3.14, 43.23], [1.97, 4.68, 42.36], [3.95, 4.68, 42.36], [3.9, 1.63, 42.3], [2.02, 1.63, 42.3], [1.56, 3.15, 41.46], [4.36, 3.15, 41.46], [2.96, 4.11, 41.0], [2.96, 2.3, 40.82], [2.96, 7.47, 40.39], [2.96, 5.37, 39.54], [2.96, 1.69, 39.16], [2.96, 8.74, 38.96], [1.38, 5.27, 38.49], [4.54, 5.26, 38.49], [2.02, 2.36, 37.68], [3.9, 2.36, 37.68], [0.94, 3.76, 37.56], [4.98, 3.75, 37.56], [4.55, 5.28, 36.74], [1.38, 5.3, 36.75], [2.96, 1.81, 36.27], [2.96, 8.86, 36.07], [2.96, 5.18, 35.69], [2.96, 3.08, 34.82], [2.96, 8.27, 34.44], [2.96, 6.44, 34.24], [1.38, 2.97, 33.77], [4.54, 2.96, 33.77], [4.98, 4.5, 32.95], [0.94, 4.5, 32.95], [3.9, 5.9, 32.83], [2.02, 5.9, 32.84], [4.55, 2.98, 32.02], [1.38, 3.0, 32.03], [2.96, 8.4, 31.55], [2.96, 6.57, 31.35], [2.96, 2.89, 30.95], [2.96, 0.81, 30.12], [2.96, 5.85, 29.79], [2.96, 4.07, 29.4], [4.37, 5.07, 29.03], [1.56, 5.07, 29.03], [2.04, 6.67, 28.51], [3.88, 6.67, 28.51], [3.94, 3.67, 27.89], [1.98, 3.67, 27.89], [1.51, 5.46, 27.28], [4.41, 5.47, 27.28], [2.96, 6.51, 27.01], [2.96, 4.68, 26.78], [2.96, 8.48, 26.27], [0.0, 3.05, 44.45], [0.0, 8.41, 43.63], [0.0, 6.77, 43.59], [1.48, 7.58, 43.23], [4.44, 7.58, 43.23], [4.93, 0.24, 42.36], [0.99, 0.24, 42.36], [0.94, 6.07, 42.3], [4.98, 6.07, 42.3], [4.52, 7.59, 41.46], [1.4, 7.59, 41.46], [0.0, 8.54, 41.0], [0.0, 6.74, 40.82], [0.0, 3.04, 40.39], [0.0, 0.93, 39.54], [5.92, 6.13, 39.16], [0.0, 4.3, 38.96], [4.33, 0.83, 38.49], [1.58, 0.82, 38.49], [4.98, 6.8, 37.68], [0.94, 6.8, 37.68], [3.9, 8.19, 37.56], [2.02, 8.19, 37.56], [1.59, 0.84, 36.74], [4.34, 0.86, 36.75], [0.0, 6.25, 36.27], [0.0, 4.42, 36.07], [0.0, 0.74, 35.69], [0.0, 7.52, 34.82], [5.92, 3.83, 34.44], [0.0, 2.0, 34.24], [4.33, 7.41, 33.77], [1.58, 7.4, 33.77], [2.02, 0.06, 32.95], [3.9, 0.06, 32.95], [0.94, 1.46, 32.83], [4.98, 1.46, 32.84], [1.59, 7.42, 32.02], [4.34, 7.44, 32.03], [0.0, 3.96, 31.55], [0.0, 2.13, 31.35], [0.0, 7.35, 31.02], [0.0, 5.21, 30.11], [0.0, 1.6, 29.64], [0.0, 8.71, 29.67], [1.41, 0.7, 29.05], [4.52, 0.7, 29.05], [4.97, 2.1, 27.95], [0.95, 2.1, 27.95], [0.97, 7.98, 28.45], [4.95, 7.98, 28.45], [4.47, 0.33, 27.27], [1.46, 0.33, 27.27], [0.0, 1.1, 26.81], [0.0, 8.16, 26.98], [0.0, 6.18, 26.26]], "relaxed_positions_A": [[5.92, 8.88, 6.77], [1.48, 1.48, 6.75], [1.48, 1.48, 8.86], [5.92, 8.88, 8.88], [2.96, 2.96, 10.95], [1.48, 1.48, 10.97], [1.48, 1.48, 13.05], [0.0, 2.96, 13.05], [0.0, 0.0, 15.14], [1.48, 1.48, 15.14], [1.48, 1.48, 17.24], [2.96, 0.0, 17.24], [0.0, -0.0, 19.34], [1.48, 1.48, 19.34], [1.48, 1.47, 21.44], [0.0, 0.0, 21.43], [0.0, 8.86, 23.51], [1.47, 1.49, 23.58], [5.92, 2.96, 6.77], [1.48, 4.44, 6.75], [1.48, 4.44, 8.86], [5.92, 2.96, 8.88], [2.96, 5.92, 10.95], [1.48, 4.44, 10.97], [1.48, 4.44, 13.05], [0.0, 5.92, 13.05], [0.0, 2.96, 15.14], [1.48, 4.44, 15.14], [1.48, 4.44, 17.24], [2.96, 2.96, 17.24], [0.0, 2.96, 19.34], [1.48, 4.43, 19.34], [1.48, 4.44, 21.44], [0.0, 2.96, 21.44], [0.0, 2.96, 23.53], [1.5, 4.42, 23.58], [5.92, 5.92, 6.77], [1.48, 7.4, 6.75], [1.48, 7.4, 8.86], [5.92, 5.92, 8.88], [2.96, 8.88, 10.95], [1.48, 7.4, 10.97], [1.48, 7.4, 13.05], [0.0, 8.88, 13.05], [0.0, 5.92, 15.14], [1.48, 7.4, 15.14], [1.48, 7.4, 17.24], [2.96, 5.92, 17.24], [0.0, 5.91, 19.34], [1.48, 7.4, 19.34], [1.48, 7.39, 21.44], [0.0, 5.9, 21.44], [0.0, 5.92, 23.58], [1.48, 7.39, 23.51], [2.96, 8.88, 6.77], [4.44, 1.48, 6.75], [4.44, 1.48, 8.86], [2.96, 8.88, 8.88], [5.92, 2.96, 10.95], [4.44, 1.48, 10.97], [4.44, 1.48, 13.05], [2.96, 2.96, 13.05], [2.96, 0.0, 15.14], [4.44, 1.48, 15.14], [4.44, 1.48, 17.24], [5.92, 8.88, 17.24], [2.96, -0.0, 19.34], [4.44, 1.48, 19.34], [4.44, 1.47, 21.44], [2.96, 0.01, 21.44], [2.96, 8.87, 23.58], [4.45, 1.49, 23.58], [2.96, 2.96, 6.77], [4.44, 4.44, 6.75], [4.44, 4.44, 8.86], [2.96, 2.96, 8.88], [5.92, 5.92, 10.95], [4.44, 4.44, 10.97], [4.44, 4.44, 13.05], [2.96, 5.92, 13.05], [2.96, 2.96, 15.14], [4.44, 4.44, 15.14], [4.44, 4.44, 17.24], [5.92, 2.96, 17.24], [2.96, 2.96, 19.34], [4.44, 4.43, 19.34], [4.44, 4.44, 21.44], [2.96, 2.95, 21.44], [2.96, 2.95, 23.52], [4.42, 4.42, 23.58], [2.96, 5.92, 6.77], [4.44, 7.4, 6.75], [4.44, 7.4, 8.86], [2.96, 5.92, 8.88], [5.92, 8.88, 10.95], [4.44, 7.4, 10.97], [4.44, 7.4, 13.05], [2.96, 8.88, 13.05], [2.96, 5.92, 15.14], [4.44, 7.4, 15.14], [4.44, 7.4, 17.24], [5.92, 5.92, 17.24], [2.96, 5.92, 19.34], [4.44, 7.4, 19.34], [4.44, 7.39, 21.44], [2.96, 5.91, 21.43], [2.96, 5.93, 23.5], [4.44, 7.39, 23.51], [2.96, 7.51, 44.46], [2.96, 4.0, 43.64], [2.96, 2.35, 43.6], [4.44, 3.16, 43.24], [1.48, 3.16, 43.24], [1.97, 4.7, 42.38], [3.95, 4.7, 42.38], [3.9, 1.65, 42.31], [2.02, 1.65, 42.31], [1.56, 3.18, 41.48], [4.36, 3.18, 41.47], [2.96, 4.13, 41.01], [2.96, 2.32, 40.83], [2.96, 7.5, 40.41], [2.96, 5.4, 39.56], [2.96, 1.71, 39.18], [2.96, 8.76, 38.97], [1.38, 5.29, 38.5], [4.54, 5.28, 38.5], [2.02, 2.38, 37.69], [3.9, 2.38, 37.69], [0.94, 3.78, 37.57], [4.98, 3.78, 37.57], [4.55, 5.3, 36.76], [1.38, 5.32, 36.76], [2.96, 1.84, 36.29], [2.96, 8.89, 36.08], [2.96, 5.2, 35.71], [2.96, 3.1, 34.83], [2.96, 8.29, 34.46], [2.96, 6.46, 34.25], [1.38, 3.0, 33.78], [4.54, 2.98, 33.78], [4.98, 4.52, 32.97], [0.94, 4.52, 32.97], [3.9, 5.92, 32.85], [2.02, 5.92, 32.85], [4.55, 3.01, 32.04], [1.38, 3.02, 32.04], [2.96, 8.42, 31.56], [2.96, 6.59, 31.36], [2.96, 2.9, 30.95], [2.96, 0.82, 30.12], [2.96, 5.87, 29.8], [2.96, 4.09, 29.41], [4.37, 5.09, 29.03], [1.56, 5.09, 29.03], [2.05, 6.68, 28.5], [3.88, 6.68, 28.5], [3.95, 3.68, 27.91], [1.98, 3.68, 27.91], [1.5, 5.49, 27.27], [4.42, 5.49, 27.27], [2.96, 6.53, 27.0], [2.96, 4.72, 26.82], [2.96, 8.49, 26.23], [0.0, 3.07, 44.46], [0.0, 8.43, 43.64], [0.0, 6.79, 43.6], [1.48, 7.6, 43.24], [4.44, 7.6, 43.24], [4.93, 0.26, 42.38], [0.99, 0.26, 42.38], [0.94, 6.09, 42.31], [4.98, 6.09, 42.31], [4.52, 7.62, 41.48], [1.4, 7.62, 41.47], [0.0, 8.57, 41.01], [0.0, 6.76, 40.83], [0.0, 3.06, 40.41], [0.0, 0.96, 39.56], [5.92, 6.15, 39.18], [0.0, 4.32, 38.97], [4.33, 0.85, 38.5], [1.58, 0.84, 38.5], [4.98, 6.82, 37.69], [0.94, 6.82, 37.69], [3.9, 8.22, 37.57], [2.02, 8.22, 37.57], [1.59, 0.86, 36.76], [4.34, 0.88, 36.76], [0.0, 6.28, 36.29], [0.0, 4.45, 36.08], [0.0, 0.76, 35.71], [0.0, 7.54, 34.83], [5.92, 3.85, 34.46], [0.0, 2.02, 34.25], [4.33, 7.43, 33.78], [1.58, 7.42, 33.78], [2.02, 0.08, 32.97], [3.9, 0.09, 32.97], [0.94, 1.48, 32.85], [4.98, 1.48, 32.85], [1.59, 7.45, 32.04], [4.34, 7.46, 32.04], [0.0, 3.98, 31.56], [0.0, 2.15, 31.36], [0.0, 7.37, 31.02], [0.0, 5.22, 30.11], [0.0, 1.61, 29.66], [0.0, 8.72, 29.67], [1.41, 0.71, 29.04], [4.52, 0.71, 29.04], [4.97, 2.12, 27.97], [0.95, 2.12, 27.97], [0.97, 7.99, 28.45], [4.95, 7.99, 28.45], [4.46, 0.34, 27.26], [1.47, 0.34, 27.26], [0.0, 1.09, 26.85], [0.0, 8.15, 26.98], [0.0, 6.2, 26.22]], "largest_force_eV_per_A": 0.074}, "notes_on_the_results": {"warnings": ["Alone, the slab of B₆P has states deep in its gap, as a face that isn't fully reconstructed does. Its bare levels, the dipole and the work may therefore be far from a real surface's.", "The joined cell has next to no gap in r²SCAN, so the offsets depend on how the states there are filled."]}, "run_times": ["structure search with the learned potential PET-MAD and D3 (220 atoms): 514 s on 16 vCPUs (AMD EPYC).", "r²SCAN+rVV10 potentials and edges of a bulk crystal in our DFT code, 2 runs (2 to 14 atoms): 3 to 6 s each on 16 vCPUs (AMD EPYC, Intel Xeon).", "HSE06 band edges of a bulk crystal in our DFT code, 2 runs (2 to 14 atoms): 4 to 8 s each on 16 vCPUs (AMD EPYC).", "r²SCAN+rVV10 relaxation of a slab in our DFT code, 3 runs (108 to 220 atoms): 67 to 378 s each on 16 vCPUs (AMD EPYC).", "r²SCAN+rVV10 single point of a slab in our DFT code, 3 runs (108 to 220 atoms): 34 to 252 s each on 16 vCPUs (AMD EPYC)."]}